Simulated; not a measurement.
{"formula": "K2PdH2F8", "space_group": "P2_1/c", "property": "effective masses", "method": {"name": "r²SCAN without spin–orbit coupling or phonons, as the bare bands' conductivity masses, averaged over each edge's carriers at 300 K", "program": "The DFT code and BoltzTraP2 26.3.1"}, "notes": ["A carrier's mass is the harmonic mean over directions.", "The distance to the next band is the least at one k-point, among the states within 0.1 eV of the edge.", "A density-of-states mass gives the effective density of states at 300 K, and can lie under the conductivity mass where a band isn't parabolic.", "Values are capped at 50 mₑ. A heavier mass is only rough, and the interpolation's noise can make it far too light.", "Coordinates of k are in the reciprocal axes of the conventional cell.", "The remaining notes are on the crystal's structure and ground state.", "In our tests on compounds of Rh, Ir, Pd, Pt or Au with oxygen or a halogen, the gap in r²SCAN was typically 30 to 50% narrower than HSE06's, which may itself be too wide."], "caution": "Some of these results are doubtful; see the notes after them.", "values": {"electron_mass_mₑ": 14, "electron_masses_by_direction_mₑ": {"along b": 9.6, "along c": 10, "along a": "over 50"}, "electron_density_of_states_mass_mₑ": 10, "effective_density_of_conduction_states_at_300_K_per_cm3": 8.2e+20, "conduction_bottom_at": "Γ", "distance_to_the_next_conduction_band_eV": 0.0, "hole_mass_mₑ": 12, "hole_masses_by_direction_mₑ": {"along a": 4.2, "normal to the ab plane": "over 50", "along b": "over 50"}, "hole_density_of_states_mass_mₑ": 19, "effective_density_of_valence_states_at_300_K_per_cm3": 2.1e+21, "valence_top_at": "zone-boundary point k = (0.5, 0.5, −0.5)", "distance_to_the_next_valence_band_eV": 0.0}, "structure": {"cell": {"a": 5.349, "b": 7.942, "c": 8.519, "beta": 92.38}, "sites": [["K", "4e", 0.427, 0.1877, 0.7165], ["Pd", "2a", 0, 0, 0], ["H", "4e", 0.1439, 0.6609, 0.0495], ["F", "4e", 0.0922, 0.2318, 0.9665], ["F", "4e", 0.1727, 0.0035, 0.2014], ["F", "4e", 0.2969, 0.5713, 0.4026], ["F", "4e", 0.3019, 0.6034, 0.0569]], "relaxed_in": "r²SCAN", "starting_structure": "a guess, made by putting other elements into another crystal's structure, and relaxing or resizing it with learned potentials"}, "ground_state": {"method": "r²SCAN", "program": "dft", "energy_above_hull_meV_per_atom": 0, "magnetic_order": "none"}, "notes_on_the_results": {"notes": ["Electrons, whose edge lies at Γ: 9.60 mₑ along b, 10.1 along c and 70 along a, with a harmonic mean of 13.8. Their density-of-states mass, with all bands and valleys, is 10.2 mₑ. At the edge's own wavevector, the next band lies 0.13 eV higher. Among the states within 0.1 eV of the edge, that vertical distance falls to zero.", "Holes, whose edge lies at the zone-boundary point k = (0.5, 0.5, −0.5): 4.24 mₑ along a, 250 normal to the ab plane and 1800 along b, with a harmonic mean of 12.5. Their density-of-states mass, with all bands and valleys, is 18.9 mₑ. Two bands meet at the edge, to within 5 meV.", "The gap of these bands, 2.44 eV, is well under HSE06's with spin–orbit coupling, 4.22, so their edges may be other states than the real ones, or have other shapes."], "on_the_method": {"known_error": "We have no test on bands as narrow as its electrons' and holes', whose masses depend strongly on the functional, and whose real carriers often hop as small polarons."}}, "run_times": {"this_property": ["r²SCAN single point with band energies, 4 runs (26 atoms, 24 k-points): from 12 s (bands at 48 k-points) to 56 s (bands at 320 k-points) on 16 vCPUs (Intel Xeon), summing to 2.0 min.", "r²SCAN single point with band energies (26 atoms, 24 k-points, bands at 5 k-points): 20 s on 4 vCPUs (Intel Xeon).", "BoltzTraP2, band interpolation and Boltzmann transport (26 atoms, 10 bands, 242 irreducible k-points): 6 s on 4 vCPUs (AMD EPYC).", "Together these used 34 vCPU-minutes."]}}